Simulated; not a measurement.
{"reaction": "SiCl(CH3)3 + SiF(OH)(OSiH3)2 → Si(CH3)3(OSiF(OSiH3)2) + HCl", "site": "SiF(OH)(OSiH3)2 stands for a silanol beside a fluoride. The surface is silica.", "what": "Exchange. It breaks Si–Cl and H–O, and makes Si–O and H–Cl.", "about": "In area-selective deposition, unwanted growth often starts at a few sites or flaws of the surface that should stay bare. This is one first reaction at such a site, of a precursor, a fragment of one, an inhibitor, a co-reactant or a by-product. The second reactant is a small molecule that stands for one site of a surface, and its other groups only cap the bonds that would go on into the solid. It's free in the gas, so it lacks the solid's stiffness, crowding and neighbouring sites, and a cap that bends round and binds can set a value or a trend. Each molecule is taken as a monomer, though some dimerise, as many of Al's do. The entropies and rates are those of two free molecules, so they don't give a chance of sticking to a surface. The reaction was listed by rule, so the same pair may react faster in another way, and its molecules may never have been made. A complex may be held by a cap, and needn't be the lowest. Formulas show which atoms were joined at the start, and no multiple bonds.", "method": {"program": "PySCF 2.15.1, in Gaussian basis sets with density fitting. Elements beyond Kr have scalar-relativistic core potentials, and lighter ones no relativity.", "search": "The learned potential OrbMol-v2 searched each molecule's shapes, conformers and spins. It sought the path from random guesses with the bonds half made, and by drawing the free molecules together, and followed each saddle down on both sides. Isomers of one complex are taken to interconvert freely.", "structures": "The lowest few forms of each molecule and the lowest path's saddles were relaxed in ωB97X-D3(BJ), in def2-TZVP with def2-SVP on C and H. So were that path's intermediates, and the reactants' complex and the deepest one where the potential binds them by over 34 kJ/mol, in one whole spin. That functional also gave the harmonic vibrations (by finite differences), the dipoles, the Mayer bond orders and the Hirshfeld charges, whose free atoms are spherical, spin-restricted Hartree–Fock ones.", "energies": "Single points on those structures in def2-TZVPD, with no counterpoise correction. ωB97M-V is the main method, and each molecule has the spin that is lowest in it. Open shells are unrestricted, and so is a singlet saddle, pair's complex or molecule with a partly filled d shell, where ωB97X-D3(BJ) finds that lower. Those states were tested for stability only in that functional, from which the others start. The d⁰ molecules of Cr, Ru and Os were tested too, unless a doubt says otherwise, but are taken as open shells only where all four functionals prefer that by 8 kJ/mol or more, since exact exchange favours it. Other singlet molecules are restricted and untested. r²SCAN has no exact exchange, and usually puts barriers too low. Spin–orbit coupling is left out, but for the levels of free O, OH and halogen atoms, which are from separate first-order PBE0 runs in our DFT code.", "thermal_terms": "Ideal gases at 1 bar, of rigid rotors with unscaled harmonic vibrations, each in one conformer. The entropy of modes under about 100 cm⁻¹ is damped by Grimme's formula. All the methods share these terms.", "rates": "Transition-state theory from the free reactants over each saddle, with Eckart's tunnelling. That is in series with their meeting, as hard spheres 5 Å across, and with the products' parting, by detailed balance with such a meeting (or for a single product, with its falling apart at kT/h). They're forward rates, in the limit of high pressure, with any complex in a steady state. An error of 10 kJ/mol changes one eightfold at 300 °C. The shared entropies' error can be tenfold too, and isn't in the spread."}, "known_errors": ["Against measurements on small molecules, ωB97M-V missed three of our five marks. Its reaction enthalpies are off by 7 kJ/mol on average (8%) in 27 cases with no transition metal, which passed, and by 20 (24%) in 14 with one, which missed. Its 16 rates of abstraction are off threefold on average, which passed. Its 12 other rates are off twentyfold, and their changes between like cases by 106%, which missed. The worst are its only two of transition metals: Ti(NMe2)4 with NH3 is ten million times too slow, for no known reason, and Fe(CO)4 with H2, which changes spin, 20,000 times too fast. Its 20 activation energies are off by 7 kJ/mol (42%), which missed. In that order CCSD(T), which lacks that Ti case, is off by 6%, 16%, elevenfold, eightfold and 21%. Four more cases have no calculated rate. Nearly all the rates are of silanes and germanes, and none is of Mo, W, Ru, Rh or Ir, nor of an exchange between centres, a silylation, an addition to an oxo or a transfer of O.", "In 47 random cases with a rate, most of them small, a separate search from other random starts gave one over ten times higher in 1 (2%), by 300,000 times, and over ten times lower in 2.", "DFT refines only the potential's lowest saddle for a stage, unless that fails. ", "No site's model was checked against a measurement on a surface. So a small difference between two sites may be chance."], "molecules": {"SiCl(CH3)3": {"spin": "singlet", "reacting_bonds": ["Si–Cl 2.08 Å, order 1.09"], "charges_e": ["Si +0.39"], "dipole_D": 2.32, "symmetry_number": 3}, "SiF(OH)(OSiH3)2": {"spin": "singlet", "reacting_bonds": ["H–O 0.96 Å, order 0.93"], "dipole_D": 1.27, "symmetry_number": 1}, "Si(CH3)3(OSiF(OSiH3)2)": {"spin": "singlet", "reacting_bonds": ["Si–O 1.67 Å, order 1.02"], "charges_e": ["Si +0.46"], "dipole_D": 2.64, "symmetry_number": 1}, "HCl": {"spin": "singlet", "reacting_bonds": ["H–Cl 1.28 Å, order 0.99"], "dipole_D": 1.26, "symmetry_number": 1}}, "reaction_enthalpy_at_298_K_kJ_mol": {"ωB97M-V": -19.7, "PW6B95-D3(BJ)": -20.8, "PBE0-D3(BJ)": -15.4, "r²SCAN-D4": -17.7, "range": "5.4 kJ/mol, 29% of their mean size", "signs": "agree"}, "of_which_zero_point_kJ_mol": -7.8, "reaction_entropy_at_298_K_J_mol_K": -43.4, "ωB97M-V_reaction_free_energy_at_1_bar_kJ_mol": {"100 °C": -2.9, "200 °C": 2.3, "300 °C": 7.6, "400 °C": 12.9}, "paths": [{"whole_spin": "singlet", "tries": 224, "path": "The lowest found. A lower one may exist.", "stages": [{"saddle_between": "the reactants' complex and the products' complex, by descents on the potential, whose saddle is like this one", "imaginary_mode_cm-1": "149i", "enthalpy_over_the_free_reactants_at_298_K_kJ_mol": {"ωB97M-V": 101.9, "PW6B95-D3(BJ)": 99.8, "PBE0-D3(BJ)": 101.5, "r²SCAN-D4": 102.7, "range": "2.9 kJ/mol, 3% of their mean size", "signs": "agree"}, "of_which_zero_point_kJ_mol": 6.5, "entropy_at_298_K_J_mol_K": -211.2, "parting": ["Si–Cl 2.37 Å, order 0.71", "H–O 0.99 Å, order 0.80"], "forming": ["Si–O 2.05 Å, order 0.47", "H–Cl 1.99 Å, order 0.17"], "charge_on_the_first_reactants_atoms_e": -0.13, "structure_Å": "C 0.00 0.00 0.00; H 0.81 -0.01 0.74; H -0.72 0.79 0.25; H 0.43 0.26 -0.98; Si -0.85 -1.66 -0.08; C 0.45 -2.91 0.52; H 0.65 -2.69 1.58; H 0.08 -3.94 0.47; H 1.42 -2.85 -0.01; C -2.21 -2.02 1.16; H -1.79 -2.27 2.14; H -2.80 -2.88 0.81; H -2.90 -1.17 1.26; Cl -2.52 -0.83 -1.55; O -0.47 -2.45 -1.92; H -1.20 -2.02 -2.43; Si 0.75 -3.28 -2.69; F 0.32 -3.26 -4.21; O 0.81 -4.79 -2.17; Si 1.75 -5.83 -1.29; H 0.91 -6.40 -0.21; H 2.22 -6.91 -2.19; H 2.90 -5.10 -0.72; O 2.15 -2.54 -2.50; Si 2.89 -1.07 -2.44; H 3.19 -0.74 -1.02; H 2.00 -0.04 -3.02; H 4.15 -1.16 -3.22"}]}], "rates": {"°C": [100, 200, 300, 400], "log10_rate_constant_cm3_per_molecule_and_s": {"ωB97M-V": [-31.8, -28.6, -26.5, -25.0], "PW6B95-D3(BJ)": [-31.5, -28.4, -26.3, -24.9], "PBE0-D3(BJ)": [-31.7, -28.6, -26.5, -25.0], "r²SCAN-D4": [-31.9, -28.7, -26.6, -25.1], "range": [0.4, 0.3, 0.3, 0.2]}, "ωB97M-V_log10_chance_per_collision": [-22.2, -19.1, -17.1, -15.6], "ωB97M-V_limited_at_300_°C_by": "a saddle", "ωB97M-V_tunnelling_factor_at_the_highest_saddle": [1.0, 1.0, 1.0, 1.0]}, "run_times": ["search over shapes, conformers and spins, with the learned potential OrbMol-v2, 3 runs (2 to 14 atoms): 10 to 97 s each on 4 vCPUs (AMD EPYC).", "ωB97X-D3(BJ) relaxations and vibrations, and single points in four functionals, in PySCF, 2 runs (14 atoms): 279 to 922 s each on 8 vCPUs (AMD EPYC, Intel Xeon).", "search over shapes, conformers and spins, with the learned potential OrbMol-v2 (26 atoms): 116 s on 16 vCPUs (AMD EPYC).", "ωB97X-D3(BJ) relaxations and vibrations, and single points in four functionals, in PySCF (26 atoms): 3,409 s on 16 vCPUs (AMD EPYC).", "ωB97X-D3(BJ) relaxations and vibrations, and single points in four functionals, in PySCF (2 atoms): 8 s on 4 vCPUs (AMD EPYC).", "search for a reaction's path, with the learned potential OrbMol-v2, 2 runs (28 atoms): 1,032 to 1,419 s each on 16 vCPUs (AMD EPYC).", "ωB97X-D3(BJ) saddle search and vibrations, and single points in four functionals, in PySCF (28 atoms): 2,281 s on 32 vCPUs (AMD EPYC)."]}